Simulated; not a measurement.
{"reaction": "Ir(C2H4)Cp + SiH2Cl2 → IrH(SiHCl2)(C2H4)Cp", "what": "Oxidative addition in the gas: the metal inserts into the Si–H bond of SiH2Cl2.", "abbreviations": {"Cp": "cyclopentadienyl, C5H5"}, "about": "One reaction of two uncharged molecules in the gas. The first is a precursor for atomic layer or chemical vapour deposition, a fragment of one or the product of its earlier exchanges, and the other a co-reactant, etchant, by-product or radical that it may meet. Such reactions run where doses overlap, and are only analogues of those on a surface. The reaction was listed by rule, so the same pair may react faster in another way, and its molecules may never have been made. Each is taken as a monomer, though some, such as BH3 and many of Al's, dimerise. Formulas show which atoms are joined, and no multiple bonds.", "method": {"program": "PySCF 2.15.1, in Gaussian basis sets with density fitting. Elements beyond Kr have scalar-relativistic core potentials, and lighter ones no relativity.", "search": "The learned potential OrbMol-v2 searched each molecule's shapes, conformers and spins. It sought the path from random guesses with the bonds half made, and by drawing the free molecules together, and followed each saddle down on both sides. Isomers of one complex are taken to interconvert freely.", "structures": "The lowest few forms of each molecule and the lowest path's saddles were relaxed in ωB97X-D3(BJ), in def2-TZVP with def2-SVP on C and H. So were that path's intermediates, and the reactants' complex and the deepest one where the potential binds them by over 34 kJ/mol, in one whole spin. That functional also gave the harmonic vibrations (by finite differences), the dipoles, the Mayer bond orders and the Hirshfeld charges, whose free atoms are spherical, spin-restricted Hartree–Fock ones.", "energies": "Single points on those structures in def2-TZVPD, with no counterpoise correction. ωB97M-V is the main method, and each molecule has the spin that is lowest in it. Open shells are unrestricted, and so is a singlet saddle, pair's complex or molecule with a partly filled d shell, where ωB97X-D3(BJ) finds that lower. Those states were tested for stability only in that functional, from which the others start. The d⁰ molecules of Cr, Ru and Os were tested too, unless a doubt says otherwise, but are taken as open shells only where all four functionals prefer that by 8 kJ/mol or more, since exact exchange favours it. Other singlet molecules are restricted and untested. r²SCAN has no exact exchange, and usually puts barriers too low. Spin–orbit coupling is left out, but for the levels of free O, OH and halogen atoms, which are from separate first-order PBE0 runs in our DFT code.", "thermal_terms": "Ideal gases at 1 bar, of rigid rotors with unscaled harmonic vibrations, each in one conformer. The entropy of modes under about 100 cm⁻¹ is damped by Grimme's formula. All the methods share these terms.", "rates": "Transition-state theory from the free reactants over each saddle, with Eckart's tunnelling. That is in series with their meeting, as hard spheres 5 Å across, and with the products' parting, by detailed balance with such a meeting (or for a single product, with its falling apart at kT/h). They're forward rates, in the limit of high pressure, with any complex in a steady state. An error of 10 kJ/mol changes one eightfold at 300 °C. The shared entropies' error can be tenfold too, and isn't in the spread."}, "known_errors": ["Against measurements on small molecules, ωB97M-V missed three of our five marks. Its reaction enthalpies are off by 7 kJ/mol on average (8%) in 27 cases with no transition metal, which passed, and by 20 (24%) in 14 with one, which missed. Its 16 rates of abstraction are off threefold on average, which passed. Its 12 other rates are off twentyfold, and their changes between like cases by 106%, which missed. The worst are its only two of transition metals: Ti(NMe2)4 with NH3 is ten million times too slow, for no known reason, and Fe(CO)4 with H2, which changes spin, 20,000 times too fast. Its 20 activation energies are off by 7 kJ/mol (42%), which missed. In that order CCSD(T), which lacks that Ti case, is off by 6%, 16%, elevenfold, eightfold and 21%. Four more cases have no calculated rate. Nearly all the rates are of silanes and germanes, and none is of Mo, W, Ru, Rh or Ir, nor of an exchange between centres, a silylation, an addition to an oxo or a transfer of O.", "In 47 random cases with a rate, most of them small, a separate search from other random starts gave one over ten times higher in 1 (2%), by 300,000 times, and over ten times lower in 2.", "DFT refines only the potential's lowest saddle for a stage, unless that fails. "], "molecules": {"Ir(C2H4)Cp": {"spin": "singlet", "charges_e": ["Ir +0.16"], "dipole_D": 1.53, "symmetry_number": 1}, "SiH2Cl2": {"spin": "singlet", "reacting_bonds": ["Si–H 1.47 Å, order 0.94"], "charges_e": ["Si +0.35"], "dipole_D": 1.23, "symmetry_number": 2}, "IrH(SiHCl2)(C2H4)Cp": {"spin": "singlet", "reacting_bonds": ["Ir–Si 2.28 Å, order 0.89", "Ir–H 1.58 Å, order 0.77"], "charges_e": ["Ir +0.11"], "dipole_D": 5.26, "symmetry_number": 1}}, "the_parted_bond_in_the_product": "Si–H 2.32 Å, order 0.16", "reaction_enthalpy_at_298_K_kJ_mol": {"ωB97M-V": -274.0, "PW6B95-D3(BJ)": -260.4, "PBE0-D3(BJ)": -275.7, "r²SCAN-D4": -273.1, "range": "15.3 kJ/mol, 6% of their mean size", "signs": "agree"}, "of_which_zero_point_kJ_mol": 12.2, "reaction_entropy_at_298_K_J_mol_K": -181.7, "ωB97M-V_reaction_free_energy_at_1_bar_kJ_mol": {"100 °C": -205.6, "200 °C": -186.6, "300 °C": -167.7, "400 °C": -148.9}, "paths": [{"whole_spin": "singlet", "tries": 88, "path": "The lowest found. A lower one may exist.", "stages": [{"no_barrier": "On the potential the free reactants can fall together into the product with no barrier. ωB97X-D3(BJ) single points at 21 places on that approach, from +6 to -305 kJ/mol over those molecules in their lowest spins, show none over 4 kJ/mol, though one between two of them wouldn't show, and that functional and basis tend to bind more than ωB97M-V does."}]}], "rates": {"no_saddle": "The methods enter only by the reaction's free energy, so their agreement says nothing of the rate's error.", "°C": [100, 200, 300, 400], "log10_rate_constant_cm3_per_molecule_and_s": {"hard spheres": [-9.6, -9.5, -9.5, -9.5]}, "ωB97M-V_log10_chance_per_collision": [0.0, 0.0, 0.0, 0.0], "ωB97M-V_limited_at_300_°C_by": "the reactants' meeting, so this is only a ceiling, and the need to line up can make the real rate far lower"}, "doubts": ["A single product has to lose its energy in collisions, so at a reactor's low pressure the rate can be far lower, or the product may fall apart in another way."], "run_times": ["search over shapes, conformers and spins, with the learned potential OrbMol-v2, 3 runs (5 to 22 atoms): 13 to 135 s each on 4 vCPUs (AMD EPYC, Intel Xeon).", "ωB97X-D3(BJ) relaxations and vibrations, and single points in four functionals, in PySCF (17 atoms): 1,036 s on 8 vCPUs (AMD EPYC).", "ωB97X-D3(BJ) relaxations and vibrations, and single points in four functionals, in PySCF (5 atoms): 66 s on 4 vCPUs (AMD EPYC).", "ωB97X-D3(BJ) relaxations and vibrations, and single points in four functionals, in PySCF (22 atoms): 4,331 s on 16 vCPUs (AMD EPYC).", "search for a reaction's path, with the learned potential OrbMol-v2 (22 atoms): 1,277 s on 16 vCPUs (AMD EPYC).", "ωB97X-D3(BJ) single points along a path, in PySCF (22 atoms): 670 s on 16 vCPUs (AMD EPYC).", "ωB97X-D3(BJ) relaxation of a complex, in PySCF (22 atoms): 1,416 s on 16 vCPUs (AMD EPYC)."]}